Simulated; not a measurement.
{"series": "Zn clusters on a free monolayer of MoS₂, with one top S in 16 missing", "what_changes": "the number of atoms", "about": "These values are gathered from the members' own records, and the series may have further members that aren't given here. A pair of members is compared in the methods that have both. The methods disagree on it if two put it in opposite orders, each by more than any stated margin, and it's otherwise too close to tell if one is within that margin. Signs are counted likewise. A percentage is null where the mean size is within the margin. Agreement between methods doesn't show that they're right.", "quantities": [{"quantity": "binding of the last atom, against a lone adatom, in eV", "methods_and_checks": ["Slab DFT in our DFT code, on the lowest flat and heaped clusters that a search with learned potentials and DFT found. Each semilocal method relaxed those, and any hybrid's or VASP's values are single points. A positive binding is a gain. One that breaks or much stretches a bond of the slab counts as reacted, and is used only where no other was found, or where most clusters react. A cluster is heaped if an atom sits on top of others, or stands over 1.2 Å above one and clearly further from the slab, so an upright one counts. Any other is called flat, and can be tilted, puckered or even three-dimensional. Either may be a saddle. This method missed our own marks against measurements. In r²SCAN+rVV10, dimers' binding on metals had a median error of 47% (0.09 eV; always guessing the measured median gives 34%), too strong in 6 of 14, with the right sign in 10 of 11 changes over 0.1 eV. Lone atoms' binding, nearly all on metals, had a median error of 26% (0.53 eV; always guessing the measured median gives 15%), too strong in 21 of 26, with the right sign in 48 of 62 changes over 0.1 eV. Whether the flat cluster of six is the lower gave the observed wetting in 50 of 59 pairs, and wrongly said 'wets' in 9 and 'does not wet' in 0, while guessing that metals alone are wetted gets 50. No nitride, silica or passivated face was among these. The search can miss a form's lowest cluster, and the slab, its mesh or a sheet's cell can be too small. A search of twice the effort from another seed, on 25 random pairs whose surface mostly stays intact, ended over 0.1 eV lower for 8 of 129 structures and as much higher for 1 (by at most 1.2 eV, or 11% of that one's binding against free atoms). It found 6 forms that the first hadn't, and missed 3. With a denser mesh (and a metal one layer thicker) or a wider sheet, the binding per atom of 12 clusters of four against free atoms moved by at most 0.09 eV (2%). Heaped less flat moved by at most 0.11 eV (10% of its mean size), but for one case whose new search missed the lowest heap, by 2.0 eV."], "members": [{"member": "2 atoms", "note": "The lone adatom sits in the cell's one vacancy, so a binding against lone adatoms or smaller clusters sets one cluster on one vacancy against parts that each have their own. It's far weaker than the binding of an atom that arrives over the perfect sheet, and a negative value doesn't mean that the atoms repel. Its flat form's atoms differ in height by 1.6 Å, so that form isn't a level layer. Its own record lists doubts.", "r²SCAN+rVV10": -0.02, "PBEsol": -0.01, "rev-vdW-DF2": 0.27, "HSE06+D3(BJ)": -0.45}, {"member": "3 atoms", "note": "The lone adatom sits in the cell's one vacancy, so a binding against lone adatoms or smaller clusters sets one cluster on one vacancy against parts that each have their own. It's far weaker than the binding of an atom that arrives over the perfect sheet, and a negative value doesn't mean that the atoms repel. Its flat form's atoms differ in height by 1.1 Å, so that form isn't a level layer. Its own record lists doubts.", "r²SCAN+rVV10": -0.21, "PBEsol": -0.18, "rev-vdW-DF2": 0.03}, {"member": "4 atoms", "note": "The lone adatom sits in the cell's one vacancy, so a binding against lone adatoms or smaller clusters sets one cluster on one vacancy against parts that each have their own. It's far weaker than the binding of an atom that arrives over the perfect sheet, and a negative value doesn't mean that the atoms repel. Its flat form's atoms differ in height by 1.8 Å, so that form isn't a level layer. Its own record lists doubts.", "r²SCAN+rVV10": -0.34, "PBEsol": -0.34, "rev-vdW-DF2": -0.08}, {"member": "5 atoms", "note": "The lone adatom sits in the cell's one vacancy, so a binding against lone adatoms or smaller clusters sets one cluster on one vacancy against parts that each have their own. It's far weaker than the binding of an atom that arrives over the perfect sheet, and a negative value doesn't mean that the atoms repel. Its flat form's atoms differ in height by 1.9 Å, so that form isn't a level layer. Its own record lists doubts.", "r²SCAN+rVV10": -0.06, "PBEsol": 0.18, "rev-vdW-DF2": 0.14}, {"member": "6 atoms", "note": "The lone adatom sits in the cell's one vacancy, so a binding against lone adatoms or smaller clusters sets one cluster on one vacancy against parts that each have their own. It's far weaker than the binding of an atom that arrives over the perfect sheet, and a negative value doesn't mean that the atoms repel. Its own record lists doubts.", "r²SCAN+rVV10": -0.23, "PBEsol": -0.03, "rev-vdW-DF2": -0.49}], "agreement": {"margin": 0.05, "all methods": {"on_each_member's_sign": {"agree": 1, "disagree": 2, "too_close_to_tell": 2}, "on_each_pair's_order": {"agree": 6, "disagree": 3, "too_close_to_tell": 1}}, "PBEsol against r²SCAN+rVV10": {"on_each_member's_sign": {"agree": 2, "disagree": 1, "too_close_to_tell": 2}, "on_each_pair's_order": {"agree": 7, "disagree": 0, "too_close_to_tell": 3}, "mean_difference": 0.096, "mean_absolute_difference_as_percent_of_the_mean_size": 55.8, "mean_absolute_difference_in_changes_between_members_as_percent_of_their_mean_size": 82.7}, "rev-vdW-DF2 against r²SCAN+rVV10": {"on_each_member's_sign": {"agree": 2, "disagree": 1, "too_close_to_tell": 2}, "on_each_pair's_order": {"agree": 7, "disagree": 1, "too_close_to_tell": 2}, "mean_difference": 0.146, "mean_absolute_difference_as_percent_of_the_mean_size": 145.3, "mean_absolute_difference_in_changes_between_members_as_percent_of_their_mean_size": 143.2}}}, {"quantity": "energy per atom over the bulk metal, in eV", "methods_and_checks": ["Slab DFT in our DFT code, on the lowest flat and heaped clusters that a search with learned potentials and DFT found. Each semilocal method relaxed those, and any hybrid's or VASP's values are single points. A positive binding is a gain. One that breaks or much stretches a bond of the slab counts as reacted, and is used only where no other was found, or where most clusters react. A cluster is heaped if an atom sits on top of others, or stands over 1.2 Å above one and clearly further from the slab, so an upright one counts. Any other is called flat, and can be tilted, puckered or even three-dimensional. Either may be a saddle. This method missed our own marks against measurements. In r²SCAN+rVV10, dimers' binding on metals had a median error of 47% (0.09 eV; always guessing the measured median gives 34%), too strong in 6 of 14, with the right sign in 10 of 11 changes over 0.1 eV. Lone atoms' binding, nearly all on metals, had a median error of 26% (0.53 eV; always guessing the measured median gives 15%), too strong in 21 of 26, with the right sign in 48 of 62 changes over 0.1 eV. Whether the flat cluster of six is the lower gave the observed wetting in 50 of 59 pairs, and wrongly said 'wets' in 9 and 'does not wet' in 0, while guessing that metals alone are wetted gets 50. No nitride, silica or passivated face was among these. The search can miss a form's lowest cluster, and the slab, its mesh or a sheet's cell can be too small. A search of twice the effort from another seed, on 25 random pairs whose surface mostly stays intact, ended over 0.1 eV lower for 8 of 129 structures and as much higher for 1 (by at most 1.2 eV, or 11% of that one's binding against free atoms). It found 6 forms that the first hadn't, and missed 3. With a denser mesh (and a metal one layer thicker) or a wider sheet, the binding per atom of 12 clusters of four against free atoms moved by at most 0.09 eV (2%). Heaped less flat moved by at most 0.11 eV (10% of its mean size), but for one case whose new search missed the lowest heap, by 2.0 eV."], "members": [{"member": "2 atoms", "note": "Its flat form's atoms differ in height by 1.6 Å, so that form isn't a level layer. Its own record lists doubts.", "r²SCAN+rVV10": 0.6, "PBEsol": 0.62, "rev-vdW-DF2": 0.44}, {"member": "3 atoms", "note": "Its flat form's atoms differ in height by 1.1 Å, so that form isn't a level layer. Its own record lists doubts.", "r²SCAN+rVV10": 0.67, "PBEsol": 0.68, "rev-vdW-DF2": 0.47}, {"member": "4 atoms", "note": "Its flat form's atoms differ in height by 1.8 Å, so that form isn't a level layer. Its own record lists doubts.", "r²SCAN+rVV10": 0.73, "PBEsol": 0.75, "rev-vdW-DF2": 0.52}, {"member": "5 atoms", "note": "Its flat form's atoms differ in height by 1.9 Å, so that form isn't a level layer. Its own record lists doubts.", "r²SCAN+rVV10": 0.72, "PBEsol": 0.68, "rev-vdW-DF2": 0.5}, {"member": "6 atoms", "note": "Its own record lists doubts.", "r²SCAN+rVV10": 0.73, "PBEsol": 0.68, "rev-vdW-DF2": 0.6}], "agreement": {"margin": 0.04, "all methods": {"on_each_member's_sign": {"agree": 5, "disagree": 0}, "on_each_pair's_order": {"agree": 4, "disagree": 1, "too_close_to_tell": 5}}, "PBEsol against r²SCAN+rVV10": {"on_each_member's_sign": {"agree": 5, "disagree": 0}, "on_each_pair's_order": {"agree": 5, "disagree": 0, "too_close_to_tell": 5}, "mean_difference": -0.008, "mean_absolute_difference_as_percent_of_the_mean_size": 4.1, "mean_absolute_difference_in_changes_between_members_as_percent_of_their_mean_size": 62.5}, "rev-vdW-DF2 against r²SCAN+rVV10": {"on_each_member's_sign": {"agree": 5, "disagree": 0}, "on_each_pair's_order": {"agree": 5, "disagree": 0, "too_close_to_tell": 5}, "mean_difference": -0.184, "mean_absolute_difference_as_percent_of_the_mean_size": 26.7, "mean_absolute_difference_in_changes_between_members_as_percent_of_their_mean_size": 71.9}}}, {"quantity": "heaped less flat, for the whole cluster (positive if flat is lower), in eV", "methods_and_checks": ["Slab DFT in our DFT code, on the lowest flat and heaped clusters that a search with learned potentials and DFT found. Each semilocal method relaxed those, and any hybrid's or VASP's values are single points. A positive binding is a gain. One that breaks or much stretches a bond of the slab counts as reacted, and is used only where no other was found, or where most clusters react. A cluster is heaped if an atom sits on top of others, or stands over 1.2 Å above one and clearly further from the slab, so an upright one counts. Any other is called flat, and can be tilted, puckered or even three-dimensional. Either may be a saddle. This method missed our own marks against measurements. In r²SCAN+rVV10, dimers' binding on metals had a median error of 47% (0.09 eV; always guessing the measured median gives 34%), too strong in 6 of 14, with the right sign in 10 of 11 changes over 0.1 eV. Lone atoms' binding, nearly all on metals, had a median error of 26% (0.53 eV; always guessing the measured median gives 15%), too strong in 21 of 26, with the right sign in 48 of 62 changes over 0.1 eV. Whether the flat cluster of six is the lower gave the observed wetting in 50 of 59 pairs, and wrongly said 'wets' in 9 and 'does not wet' in 0, while guessing that metals alone are wetted gets 50. No nitride, silica or passivated face was among these. The search can miss a form's lowest cluster, and the slab, its mesh or a sheet's cell can be too small. A search of twice the effort from another seed, on 25 random pairs whose surface mostly stays intact, ended over 0.1 eV lower for 8 of 129 structures and as much higher for 1 (by at most 1.2 eV, or 11% of that one's binding against free atoms). It found 6 forms that the first hadn't, and missed 3. With a denser mesh (and a metal one layer thicker) or a wider sheet, the binding per atom of 12 clusters of four against free atoms moved by at most 0.09 eV (2%). Heaped less flat moved by at most 0.11 eV (10% of its mean size), but for one case whose new search missed the lowest heap, by 2.0 eV."], "members": [{"member": "4 atoms", "note": "Its flat form's atoms differ in height by 1.8 Å, so that form isn't a level layer. Its own record lists doubts.", "r²SCAN+rVV10": -0.28, "PBEsol": -0.12, "HSE06+D3(BJ)": -0.18}, {"member": "5 atoms", "note": "Its flat form's atoms differ in height by 1.9 Å, so that form isn't a level layer. Its own record lists doubts.", "r²SCAN+rVV10": -0.61, "PBEsol": -0.47}], "agreement": {"margin": 0.05, "all methods": {"on_each_member's_sign": {"agree": 2, "disagree": 0}, "on_each_pair's_order": {"agree": 1, "disagree": 0}}, "PBEsol against r²SCAN+rVV10": {"on_each_member's_sign": {"agree": 2, "disagree": 0}, "on_each_pair's_order": {"agree": 1, "disagree": 0}, "mean_difference": 0.15, "mean_absolute_difference_as_percent_of_the_mean_size": 33.7, "mean_absolute_difference_in_changes_between_members_as_percent_of_their_mean_size": 6.1}}}]}